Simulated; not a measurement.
{"material": "P6₃/mmc AuSn(10-10) on Pmc2₁ AlInN₂(010) [wurtzite (10-10)]", "family": "metals on semiconductors and insulators", "design": {"substrate": "AlInN2", "film": "AuSn", "fit": 1}, "method": "One abrupt interface between two stoichiometric slabs in vacuum, at 0 K, with the film strained to the substrate. Indices are on the axes of each space group's standard setting. Each crystal was relaxed beforehand in r²SCAN+rVV10 in VASP. The learned potential PET-MAD ranked its faces and endings, and with D3 chose the arrangement, and but for magnetic metals and some other magnets set the film's thinning and inner displacements and each slab's far face, which DFT holds as they are. r²SCAN+rVV10 in our DFT code (PAW, 480 eV, dipole correction) relaxed up to 6 Å on each side of the interface, and the same atoms of each slab alone, for up to three pairs of endings. The values are those of the pair with the highest work of separation less the cost of its two cuts, which is the potential's less what the bare slabs gain in DFT. Band edges are those of the unstrained bulk crystals in HSE06, plus any spin–orbit shift from r²SCAN in VASP, lined up by the atoms' potentials in each slab's middle, and followed to the interface along any field there.", "check_against_measurements": {"summary": "The barriers were compared with published measurements on 249 pairs, whatever face was measured and with a pair's two barriers related by its measured gap, and were 0.45 eV off for electrons and 0.53 for holes (root mean square), with the largest misses on wide gaps. Their differences between two substrates under one metal beat predicting none, though for electrons only narrowly without the gaps of over 5 eV, but those between two metals on one substrate didn't: they were 0.44 eV off against 0.38, though 70% of those measured at 0.2 eV or more had the right sign. The works were compared with those of 62 pairs, mostly from liquid drops on ceramics or glass and then raised by 28% (the median by which the solid metals' calculated surface energies exceed their liquids' measured surface tensions), and were 0.76 J/m² too high on average, most of all on nitrides, SiC and diamond, and their differences were worse than predicting none (1.04 against 0.54 J/m²). The dipole is unchecked. Where two metals' barriers were calculated to differ by 0.65 eV or more, the measured difference was typically a third of that, so a ranking of metals is the calculation's, and may not hold in real contacts. The 25 electron barriers that were calculated at 0.6 eV or less, with 1.5 eV or more for holes, were 0.5 eV too low on average. About a fifth of the library was added after this comparison: most of its magnets, ordered alloys and semimetals, every crystal of over 24 atoms, and those with Pr, Nd or a noble gas. Eleven electron barriers with those metals, seven of them Cr's, were then 0.77 eV off, or 0.43 without Cr on BN, which was 2.2 eV too low. Three more were stopped unfinished.", "properties": {"electron barrier": {"bar": "missed, with an error in a change of substrate of 0.63 eV, against a bar of 0.40 and 1.31 for predicting no change", "least_change_taken_as_resolved": "0.65 eV"}, "hole barrier": {"bar": "missed, with an error in a change of substrate of 0.80 eV, against a bar of 0.40 and 1.71 for predicting no change", "least_change_taken_as_resolved": "0.8 eV"}}, "failed": {"a barrier's change between two metals on one substrate": "an error of 0.44 eV, against a bar of 0.40 and 0.38 for predicting no change", "work of separation": "an error in a change of 1.04 J/m², against a bar of 0.45 and 0.54 for predicting no change"}}, "known_limit": "Against measurements of liquid metals on crystals with a gap, this method's works of separation did worse than predicting no change. They are those of ideal, clean faces, and can be many times the measured ones, above all on diamond, SiC and nitrides.", "warnings": ["Under this face, AlInN₂'s ordered cell has planes with unlike shares of In and Al, where a random alloy's are alike. So its bare levels and the values belong to this ordering and ending, and needn't be the alloy's.", "AlInN₂ is a small ordered cell, which stands for a crystal whose mixed atoms are usually disordered. Its gap and band edges may differ from a random one's by a few tenths of an eV.", "Nothing tests how far the two crystals would react in time, or whether this interface could be grown. Other faces, endings or oxygen contents can give very different values."], "substrate": {"formula": "AlInN2", "space_group": "Pmc2_1", "lattice_lengths_A": [3.288, 5.762, 5.368], "face": "(010)", "cells_in_the_ending": 1, "outer_planes_before_relaxing": "InN, AlN at 1.0 Å, AlN at 2.7 Å", "on_the_relaxed_bare_face": "each element's outermost atom lies at a depth of 0.0 Å for N, 0.1 Å for In and 0.8 Å for Al", "hse06_gap_eV": 2.51, "r2scan_rvv10_gap_without_spin_orbit_coupling_eV": 1.75, "spin_orbit_coupling_included": true, "bare_ionisation_energy_eV": 6.04, "bare_electron_affinity_eV": 3.53}, "film": {"formula": "AuSn", "space_group": "P6_3/mmc", "lattice_lengths_A": [4.334, 4.334, 5.586], "face": "(10-10)", "cells_in_the_ending": 1, "outer_planes_before_relaxing": "Sn, Au₂ at 1.3 Å, Sn at 2.5 Å", "on_the_relaxed_bare_face": "each element's outermost atom lies at a depth of 0.0 Å for Sn and 1.1 Å for Au", "note": "The lattice lengths are the unstrained crystal's, and the bare levels the strained film's.", "bare_work_function_eV": 4.4}, "fit": "3 cells of AuSn(10-10) on 4 of AlInN₂(010), with [0001] along [001], in 70.6 Å² and 176 atoms; the film is strained by +1.1% and −3.9% in the plane and +1.2% along its normal", "values": {"electron_barrier_eV": 0.65, "hole_barrier_eV": 1.86, "work_of_separation_J_per_m2": 1.86, "shortest_distance_across_A": 2.15, "interface_dipole_eV": 0.22}, "standard_errors": {}, "definitions": {"electron_barrier_eV": "The substrate's conduction edge less the Fermi level.", "hole_barrier_eV": "The Fermi level less the substrate's valence edge.", "work_of_separation_J_per_m2": "The energy to part the interface into two relaxed slabs, with the film still strained.", "shortest_distance_across_A": "The shortest distance between an atom of the substrate and one of the film.", "interface_dipole_eV": "How far joining raises the film's levels against the substrate's, from where a common vacuum level puts them."}, "search": ["the learned potential PET-MAD, with D3's dispersion, relaxed 32 placings, and has a work of separation of 1.91 J/m² for this one", "AlInN₂ ends, before relaxing and in one cell of its face, in InN, AlN at 1.0 Å, AlN at 2.7 Å", "AuSn ends, before relaxing and in one cell of its face, in Sn, Au₂ at 1.3 Å, Sn at 2.5 Å", "AlInN₂'s indices are on its ordered cell's axes, and its (010) is the (10-10) face of its parent wurtzite"], "other_endings": [], "bonding": "shortest distance across 2.15 Å (Sn–N, the film's atom first); contacts within 1.17 times their covalent radii and 0.7 Å of both atoms' shortest: Sn–N 4.2 per nm² at 2.15–2.16 Å, Au–N 1.4 per nm² at 2.28 Å, Au–In 7.1 per nm² at 2.75–3.14 Å", "structure": {"cell_A": [[0.0, 5.368, 0.0], [-13.152, 0.0, 0.0], [0.0, 0.0, 50.4]], "symbols": "In N Al N N Al N In In N Al N N Al N In In N Al N N Al N In In N Al N N Al N In In N Al N N Al N In In N Al N N Al N In In N Al N N Al N In In N Al N N Al N In In N Al N N Al N In In N Al N N Al N In In N Al N N Al N In In N Al N N Al N In In N Al N N Al N In In N Al N N Al N In In N Al N N Al N In In N Al N N Al N In Sn Au Au Sn Sn Au Au Sn Sn Au Au Sn Sn Au Au Sn Sn Au Au Sn Sn Au Au Sn Sn Au Au Sn Sn Au Au Sn Sn Au Au Sn Sn Au Au Sn Sn Au Au Sn Sn Au Au Sn", "substrate_atoms": 128, "positions_from_the_learned_potential_A": [[-9.87, 5.17, 7.19], [-9.86, 3.13, 7.03], [-8.22, 2.66, 7.81], [-8.22, 0.78, 8.05], [-8.22, 3.48, 9.58], [-8.22, 5.35, 9.79], [-9.86, 0.51, 10.61], [-9.87, 2.69, 10.67], [-9.86, 5.36, 12.7], [-9.86, 3.18, 12.78], [-8.22, 2.67, 13.65], [-8.22, 0.8, 13.8], [-8.22, 3.48, 15.34], [-8.22, 5.36, 15.5], [-9.86, 0.5, 16.36], [-9.86, 2.68, 16.44], [-9.86, 5.36, 18.47], [-9.86, 3.18, 18.55], [-8.22, 2.67, 19.41], [-8.22, 0.8, 19.56], [-8.22, 3.48, 21.11], [-8.22, 5.36, 21.26], [-9.86, 0.5, 22.12], [-9.86, 2.68, 22.2], [-9.84, 5.36, 24.2], [-9.85, 3.18, 24.31], [-8.21, 2.67, 25.17], [-8.22, 0.79, 25.35], [-8.2, 3.47, 26.88], [-8.24, 5.34, 27.04], [-9.94, 0.5, 27.87], [-9.85, 2.68, 27.99], [-6.58, 5.17, 7.19], [-6.58, 3.13, 7.03], [-4.93, 2.66, 7.81], [-4.93, 0.78, 8.05], [-4.93, 3.48, 9.58], [-4.93, 5.35, 9.79], [-6.58, 0.51, 10.61], [-6.58, 2.69, 10.67], [-6.58, 5.36, 12.7], [-6.58, 3.18, 12.78], [-4.93, 2.67, 13.65], [-4.93, 0.8, 13.8], [-4.93, 3.48, 15.34], [-4.93, 5.36, 15.5], [-6.58, 0.5, 16.36], [-6.58, 2.68, 16.44], [-6.58, 5.36, 18.47], [-6.58, 3.18, 18.55], [-4.93, 2.67, 19.41], [-4.93, 0.8, 19.56], [-4.93, 3.48, 21.11], [-4.93, 5.36, 21.26], [-6.58, 0.5, 22.12], [-6.58, 2.68, 22.2], [-6.58, 5.36, 24.23], [-6.57, 3.18, 24.3], [-4.94, 2.67, 25.17], [-4.93, 0.79, 25.35], [-4.95, 3.47, 26.87], [-4.9, 5.34, 27.04], [-6.57, 0.51, 27.93], [-6.57, 2.7, 28.07], [-3.29, 5.17, 7.19], [-3.29, 3.13, 7.03], [-1.64, 2.66, 7.81], [-1.65, 0.78, 8.05], [-1.65, 3.48, 9.58], [-1.64, 5.35, 9.79], [-3.29, 0.51, 10.61], [-3.29, 2.69, 10.67], [-3.29, 5.36, 12.7], [-3.29, 3.18, 12.78], [-1.64, 2.67, 13.65], [-1.64, 0.8, 13.8], [-1.64, 3.48, 15.34], [-1.64, 5.36, 15.5], [-3.29, 0.5, 16.36], [-3.29, 2.68, 16.44], [-3.29, 5.36, 18.47], [-3.29, 3.18, 18.55], [-1.64, 2.67, 19.41], [-1.64, 0.8, 19.56], [-1.64, 3.48, 21.11], [-1.64, 5.36, 21.26], [-3.29, 0.5, 22.12], [-3.29, 2.68, 22.2], [-3.31, 5.36, 24.2], [-3.3, 3.18, 24.31], [-1.64, 2.67, 25.15], [-1.65, 0.79, 25.25], [-1.65, 3.48, 26.86], [-1.59, 0.01, 26.93], [-3.2, 0.5, 27.87], [-3.3, 2.68, 27.99], [-0.0, 5.17, 7.19], [-0.0, 3.13, 7.03], [-11.51, 2.66, 7.81], [-11.51, 0.78, 8.05], [-11.51, 3.48, 9.58], [-11.51, 5.35, 9.79], [-0.0, 0.51, 10.61], [-0.0, 2.69, 10.67], [0.0, 5.36, 12.7], [0.0, 3.18, 12.78], [-11.51, 2.67, 13.65], [-11.51, 0.8, 13.8], [-11.51, 3.48, 15.34], [-11.51, 5.36, 15.5], [0.0, 0.5, 16.36], [0.0, 2.68, 16.44], [0.0, 5.36, 18.47], [0.0, 3.18, 18.55], [-11.51, 2.67, 19.41], [-11.51, 0.8, 19.56], [-11.51, 3.48, 21.11], [-11.51, 5.36, 21.26], [0.0, 0.5, 22.12], [0.0, 2.68, 22.2], [-13.15, 5.36, 24.19], [-13.15, 3.19, 24.3], [-11.5, 2.67, 25.15], [-11.5, 0.79, 25.25], [-11.49, 3.48, 26.86], [-11.55, 0.01, 26.94], [-13.15, 0.56, 27.77], [-13.15, 2.71, 27.99], [-13.14, 2.05, 43.37], [-2.18, 0.71, 42.2], [-2.18, 3.41, 42.21], [-4.37, 4.74, 41.07], [-2.2, 2.06, 39.67], [-0.0, 0.72, 38.49], [-0.0, 3.4, 38.49], [-2.2, 4.74, 37.22], [-0.0, 2.06, 35.96], [-2.13, 0.75, 34.61], [-2.14, 3.43, 34.73], [-4.36, 4.68, 33.59], [-2.1, 2.18, 32.09], [-0.0, 0.83, 30.34], [-13.15, 3.52, 30.67], [-2.55, 5.13, 29.8], [-4.37, 2.05, 43.37], [-6.57, 0.71, 42.2], [-6.57, 3.41, 42.21], [-8.76, 4.74, 41.07], [-6.58, 2.06, 39.67], [-4.39, 0.72, 38.49], [-4.39, 3.4, 38.49], [-6.58, 4.74, 37.22], [-4.39, 2.06, 35.96], [-6.58, 0.76, 34.71], [-6.58, 3.44, 34.78], [-8.8, 4.68, 33.59], [-6.57, 2.34, 32.24], [-4.46, 0.8, 31.4], [-4.49, 3.33, 30.43], [-6.57, 5.15, 29.94], [-8.76, 2.05, 43.37], [-10.95, 0.71, 42.2], [-10.95, 3.41, 42.21], [-13.14, 4.74, 41.07], [-10.96, 2.06, 39.67], [-8.77, 0.72, 38.49], [-8.77, 3.4, 38.49], [-10.97, 4.74, 37.22], [-8.77, 2.06, 35.96], [-11.03, 0.75, 34.62], [-11.03, 3.43, 34.73], [-0.0, 4.87, 33.2], [-11.05, 2.18, 32.09], [-8.69, 0.8, 31.4], [-8.66, 3.34, 30.44], [-10.61, 5.13, 29.8]], "relaxed_positions_A": [[-9.87, 5.17, 7.19], [-9.86, 3.13, 7.03], [-8.22, 2.66, 7.81], [-8.22, 0.78, 8.05], [-8.22, 3.48, 9.58], [-8.22, 5.35, 9.79], [-9.86, 0.51, 10.61], [-9.87, 2.69, 10.67], [-9.86, 5.36, 12.7], [-9.86, 3.18, 12.78], [-8.22, 2.67, 13.65], [-8.22, 0.8, 13.8], [-8.22, 3.48, 15.34], [-8.22, 5.36, 15.5], [-9.86, 0.5, 16.36], [-9.86, 2.68, 16.44], [-9.86, 5.36, 18.47], [-9.86, 3.18, 18.55], [-8.22, 2.67, 19.41], [-8.22, 0.8, 19.56], [-8.22, 3.48, 21.11], [-8.22, 5.36, 21.26], [-9.86, 0.5, 22.12], [-9.86, 2.68, 22.2], [-9.84, 5.37, 24.22], [-9.86, 3.2, 24.31], [-8.21, 2.69, 25.18], [-8.21, 0.81, 25.35], [-8.2, 3.51, 26.86], [-8.24, 5.38, 27.04], [-9.92, 0.54, 27.87], [-9.84, 2.72, 28.01], [-6.58, 5.17, 7.19], [-6.58, 3.13, 7.03], [-4.93, 2.66, 7.81], [-4.93, 0.78, 8.05], [-4.93, 3.48, 9.58], [-4.93, 5.35, 9.79], [-6.58, 0.51, 10.61], [-6.58, 2.69, 10.67], [-6.58, 5.36, 12.7], [-6.58, 3.18, 12.78], [-4.93, 2.67, 13.65], [-4.93, 0.8, 13.8], [-4.93, 3.48, 15.34], [-4.93, 5.36, 15.5], [-6.58, 0.5, 16.36], [-6.58, 2.68, 16.44], [-6.58, 5.36, 18.47], [-6.58, 3.18, 18.55], [-4.93, 2.67, 19.41], [-4.93, 0.8, 19.56], [-4.93, 3.48, 21.11], [-4.93, 5.36, 21.26], [-6.58, 0.5, 22.12], [-6.58, 2.68, 22.2], [-6.58, 5.37, 24.24], [-6.58, 3.19, 24.3], [-4.94, 2.69, 25.17], [-4.94, 0.81, 25.35], [-4.95, 3.51, 26.86], [-4.91, 5.38, 27.04], [-6.58, 0.56, 27.94], [-6.58, 2.75, 28.07], [-3.29, 5.17, 7.19], [-3.29, 3.13, 7.03], [-1.64, 2.66, 7.81], [-1.65, 0.78, 8.05], [-1.65, 3.48, 9.58], [-1.64, 5.35, 9.79], [-3.29, 0.51, 10.61], [-3.29, 2.69, 10.67], [-3.29, 5.36, 12.7], [-3.29, 3.18, 12.78], [-1.64, 2.67, 13.65], [-1.64, 0.8, 13.8], [-1.64, 3.48, 15.34], [-1.64, 5.36, 15.5], [-3.29, 0.5, 16.36], [-3.29, 2.68, 16.44], [-3.29, 5.36, 18.47], [-3.29, 3.18, 18.55], [-1.64, 2.67, 19.41], [-1.64, 0.8, 19.56], [-1.64, 3.48, 21.11], [-1.64, 5.36, 21.26], [-3.29, 0.5, 22.12], [-3.29, 2.68, 22.2], [-3.31, 5.37, 24.22], [-3.3, 3.2, 24.31], [-1.64, 2.69, 25.18], [-1.66, 0.81, 25.26], [-1.65, 3.5, 26.88], [-1.61, 0.02, 26.95], [-3.23, 0.54, 27.87], [-3.31, 2.72, 28.01], [-0.0, 5.17, 7.19], [-0.0, 3.13, 7.03], [-11.51, 2.66, 7.81], [-11.51, 0.78, 8.05], [-11.51, 3.48, 9.58], [-11.51, 5.35, 9.79], [-0.0, 0.51, 10.61], [-0.0, 2.69, 10.67], [0.0, 5.36, 12.7], [0.0, 3.18, 12.78], [-11.51, 2.67, 13.65], [-11.51, 0.8, 13.8], [-11.51, 3.48, 15.34], [-11.51, 5.36, 15.5], [0.0, 0.5, 16.36], [0.0, 2.68, 16.44], [0.0, 5.36, 18.47], [0.0, 3.18, 18.55], [-11.51, 2.67, 19.41], [-11.51, 0.8, 19.56], [-11.51, 3.48, 21.11], [-11.51, 5.36, 21.26], [0.0, 0.5, 22.12], [0.0, 2.68, 22.2], [-13.15, 5.37, 24.21], [-13.15, 3.2, 24.31], [-11.51, 2.69, 25.18], [-11.49, 0.81, 25.26], [-11.5, 3.5, 26.88], [-11.54, 0.02, 26.95], [-13.15, 0.59, 27.73], [-13.15, 2.74, 28.07], [-13.15, 1.9, 43.46], [-2.19, 0.56, 42.29], [-2.19, 3.26, 42.3], [-4.38, 4.59, 41.16], [-2.2, 1.91, 39.76], [-0.01, 0.57, 38.58], [-0.01, 3.25, 38.58], [-2.2, 4.59, 37.31], [-0.01, 1.91, 36.05], [-2.0, 0.54, 34.55], [-2.22, 3.25, 34.93], [-4.33, 4.52, 33.61], [-2.23, 2.18, 32.3], [0.0, 0.06, 29.95], [-13.15, 2.78, 30.82], [-2.67, 5.16, 29.82], [-4.38, 1.9, 43.46], [-6.57, 0.56, 42.29], [-6.57, 3.26, 42.3], [-8.76, 4.59, 41.16], [-6.59, 1.91, 39.76], [-4.39, 0.57, 38.58], [-4.39, 3.25, 38.58], [-6.59, 4.59, 37.31], [-4.39, 1.91, 36.05], [-6.59, 0.64, 34.62], [-6.58, 3.32, 34.92], [-8.84, 4.51, 33.61], [-6.58, 2.39, 32.29], [-4.5, 0.8, 31.5], [-4.56, 3.32, 30.42], [-6.58, 5.19, 29.96], [-8.76, 1.9, 43.46], [-10.96, 0.56, 42.29], [-10.95, 3.26, 42.3], [-13.15, 4.59, 41.16], [-10.97, 1.91, 39.76], [-8.78, 0.57, 38.58], [-8.78, 3.25, 38.58], [-10.97, 4.59, 37.31], [-8.78, 1.91, 36.05], [-11.16, 0.54, 34.56], [-10.95, 3.25, 34.93], [-0.0, 4.92, 32.79], [-10.93, 2.18, 32.3], [-8.65, 0.8, 31.5], [-8.59, 3.32, 30.42], [-10.48, 5.16, 29.82]], "largest_force_eV_per_A": 0.073}, "run_times": ["structure search with the learned potential PET-MAD and D3 (176 atoms): 279 s on 16 vCPUs (Intel Xeon).", "r²SCAN+rVV10 potentials and edges of a bulk crystal in our DFT code (8 atoms): 5 s on 16 vCPUs (AMD EPYC).", "HSE06 band edges of a bulk crystal in our DFT code (8 atoms): 9 s on 16 vCPUs (AMD EPYC).", "r²SCAN+rVV10 relaxation of a slab in our DFT code, 3 runs (48 to 176 atoms): 108 to 3,472 s each on 16 vCPUs (Intel Xeon).", "r²SCAN+rVV10 single point of a slab in our DFT code (176 atoms): 349 s on 60 vCPUs (Intel Xeon).", "r²SCAN+rVV10 single point of a slab in our DFT code, 2 runs (48 to 128 atoms): 61 to 205 s each on 16 vCPUs (Intel Xeon)."]}